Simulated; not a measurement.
{"formula": "Fr2U2S5", "space_group": "Cmce", "property": "magnetic ordering temperature, exchange couplings and magnons", "method": {"name": "r²SCAN linear response, with a classical Monte Carlo", "program": "The DFT code and UppASD 6.0.2", "known_error": "Our tests had too few crystals with such spins to give its error."}, "notes": ["These values belong to the calculated collinear order, which may well not be the real one, and another order would have others.", "The spins are turned slightly, with all the electrons free to relax, and the energy is mapped on E = −Σ J e·e over pairs of unit vectors, so a positive J favours parallel spins.", "The response is on a k-mesh of 36 points, with 372 empty bands and a smearing of 0.05 eV.", "The Curie–Weiss temperature is much rougher than an ordering temperature, and can have the wrong sign where couplings compete.", "With the same couplings, quantum spins S would have mean-field and Curie–Weiss temperatures (S + 1)/S times as large as these classical ones.", "The remaining notes are on the crystal's structure and ground state.", "Nearly all the compounds of Fr from which the hull is built are copies of like elements' compounds, so a missing competing phase is likelier than usual.", "A partly filled 5f shell has several states in r²SCAN, and a calculation can end in one that is up to 0.1 eV per atom above the lowest, with another gap and another ranking of the magnetic orders.", "The ground state's moments on uranium are the spins alone, without the orbital moments that spin–orbit coupling brings. The real moments on uranium, and their order, may be quite different, or they may vanish.", "r²SCAN puts the filled 5f levels of uranium too high and the empty ones too low, so the real gap may be much wider than r²SCAN's.", "With spin–orbit coupling a gap in r²SCAN+rVV10 is usually too narrow, so it needn't be nearer the real one than the gap without.", "r²SCAN+rVV10 can choose the wrong magnetic order, or give one to a crystal that really has none."], "caution": "Some of these results are doubtful; see the notes after them.", "structure": {"cell": {"a": 17.064, "b": 7.709, "c": 7.716}, "sites": [["Fr", "8d", 0.2086, 0, 0], ["U", "8f", 0, 0.1643, 0.3358], ["S", "4a", 0, 0, 0], ["S", "16g", 0.0996, 0.1431, 0.643]], "relaxed_in": "r²SCAN+rVV10", "starting_structure": "a guess, made by putting other elements into another crystal's structure, with its cell estimated from like compounds, by learned potentials and a fit to DFT's volumes"}, "values": {"neel_temperature_K": null}, "ground_state": {"method": "r²SCAN+rVV10", "program": "dft", "energy_above_hull_meV_per_atom": 0, "magnetic_order": "antiferromagnetic"}, "notes_on_the_results": {"notes": ["Because of the f moments of U, none of the figures below is given as a value.", "In this calculation it is an insulator. Its spins are U 1.96 μB, with what they induce around them. Spin–orbit coupling is left out, and the functional describes the f moments of U badly, so what follows may be far from the truth.", "The chief couplings in meV, each with the first atom's number of such neighbours and how their spins lie: U–U +0.78 (1 at 3.58 Å, opposed), +2.88 (4 at 4.08 Å, half opposed), +1.30 (2 at 5.77 Å, parallel), −0.89 (1 at 7.32 Å, opposed), +0.26 (4 at 7.46 Å, half opposed), −0.13 (4 at 7.71 Å, opposed).", "All of one atom's couplings add up to: U +3.57 meV. In such a sum each counts as positive where it favours this order. The model fades them out between 7 and 14 Å, and each sum is of the faded ones, though the chief couplings are given whole. Pairs that the crystal's symmetry relates have different couplings in this order, which no Heisenberg model on a rigid lattice would give. The couplings are therefore averaged, and then add up to: U +3.19 meV. In the model, parallel spins lie 5.7 meV per spin below this order, with the structure held.", "Cooled in UppASD, the model ends in another collinear order, 5.7 meV per spin below this order. That gain is 78.2% of the cooled state's energy. In that state the U–U pairs at 4.08 Å that are opposed in this order have a mean cosine of +1.00, and the U–U pairs at 7.32 Å that are opposed in this order have a mean cosine of +1.00. That is for the averaged couplings. With those that were calculated, a small turn lowers this order's energy markedly, so a canted state or another order may lie lower.", "In a classical Monte Carlo (UppASD) the cooled state orders at 30 K, against 56 K in mean field. That state isn't the collinear order that was calculated. Couplings from small turns may not hold so far from the calculated order, so they suggest only that turning some spins would lower it. In one direction its order has next to no stiffness, since its layers or chains are hardly coupled or since couplings cancel, and a lone layer or chain of such spins never quite orders. So the Monte Carlo's figure is only an estimate: the temperature at which the order spreads across the finite sample that was simulated, or across one of its layers. Whether and where the real crystal orders would depend on its anisotropy and on quantum fluctuations, which are left out. The Curie–Weiss temperature is +56 K for these classical spins.", "In our tests this response put near neighbours' couplings up to about 4 meV too far in favour of the order that it started from. With couplings as weak as these, that can decide whether the order is stable, and raise its temperature and its magnons' energies and speeds.", "The remaining notes are on the crystal's structure and ground state.", "The ground state's band edges weren't searched for again with spin–orbit coupling, so its gap with that may be too wide."]}, "run_times": {"this_property": ["r²SCAN single point (36 atoms, 18 k-points, spin-polarised, light settings): 2.9 min on 16 vCPUs (AMD EPYC).", "r²SCAN single point with exchange couplings (36 atoms, 36 k-points, spin-polarised): 19 min on 32 vCPUs (AMD EPYC).", "UppASD, classical Heisenberg Monte Carlo temperature scan with the model's ground state (8 spins and 368 couplings per cell, supercells of some thousands of spins): 90 s on 16 vCPUs (AMD EPYC).", "Together these used 11 vCPU-hours."]}}